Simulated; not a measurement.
{"series": "On a face-centred cubic metal's (111) face with an adatom, a metal atom takes 1 CH₃COO", "what_changes": "the metal", "about": "These values are gathered from the members' own records, and the series may have further members that aren't given here. A pair of members is compared in the methods that have both. The methods disagree on it if two put it in opposite orders, each by more than any stated margin, and it's otherwise too close to tell if one is within that margin. Signs are counted likewise. A percentage is null where the mean size is within the margin. Agreement between methods doesn't show that they're right.", "quantities": [{"quantity": "the energy to take up the last ligand from its acid, in eV", "methods_and_checks": ["A model of a step in thermal atomic layer etching. Materials and reagents are varied systematically, so this pair needn't be a known or workable etch. Each value is the energy of its equation's right side less the left, so a large positive one is a very unfavourable step. What isn't in square brackets is a gas. Each gas is the one written molecule, though some would condense or form dimers, as those of Al and Ga do strongly. Plane-wave PAW DFT, with no zero-point terms. Learned potentials proposed the structures, r²SCAN+rVV10 converged them, and any other method is a single point on those. RPBE has no dispersion term, so can put a state that dispersion binds, as it does a large adsorbed molecule, far too high. This sort of step hasn't been checked against measurements on surfaces."], "members": [{"member": "Cu", "note": "[surface] + CH₃COOH → [Cu with 1 CH₃COO] + 0.5 H₂.", "r²SCAN+rVV10": -1.21, "rev-vdW-DF2": -0.88, "RPBE": -0.25}, {"member": "Ni", "note": "[surface] + CH₃COOH → [Ni with 1 CH₃COO] + 0.5 H₂.", "r²SCAN+rVV10": -1.72, "rev-vdW-DF2": -1.28, "RPBE": -0.61}], "agreement": {"margin": 0.03, "rev-vdW-DF2 against r²SCAN+rVV10": {"on_each_member's_sign": {"agree": 2, "disagree": 0}, "on_each_pair's_order": {"agree": 1, "disagree": 0}, "mean_difference": 0.385, "mean_absolute_difference_as_percent_of_the_mean_size": 26.3, "mean_absolute_difference_in_changes_between_members_as_percent_of_their_mean_size": 21.6}, "RPBE against r²SCAN+rVV10": {"on_each_member's_sign": {"agree": 2, "disagree": 0}, "on_each_pair's_order": {"agree": 1, "disagree": 0}, "mean_difference": 1.03, "mean_absolute_difference_as_percent_of_the_mean_size": 70.6, "mean_absolute_difference_in_changes_between_members_as_percent_of_their_mean_size": 29.4}}}, {"quantity": "the energy for the atom to leave with its ligands, in eV", "methods_and_checks": ["A model of a step in thermal atomic layer etching. Materials and reagents are varied systematically, so this pair needn't be a known or workable etch. Each value is the energy of its equation's right side less the left, so a large positive one is a very unfavourable step. What isn't in square brackets is a gas. Each gas is the one written molecule, though some would condense or form dimers, as those of Al and Ga do strongly. Plane-wave PAW DFT, with no zero-point terms. Learned potentials proposed the structures, r²SCAN+rVV10 converged them, and any other method is a single point on those. RPBE has no dispersion term, so can put a state that dispersion binds, as it does a large adsorbed molecule, far too high. This sort of step hasn't been checked against measurements on surfaces."], "members": [{"member": "Cu", "note": "[Cu with 1 CH₃COO] → [flat surface] + Cu(CH₃COO).", "r²SCAN+rVV10": 3.44, "rev-vdW-DF2": 2.87, "RPBE": 1.96}, {"member": "Ni", "note": "[Ni with 1 CH₃COO] → [flat surface] + Ni(CH₃COO).", "r²SCAN+rVV10": 3.74, "rev-vdW-DF2": 3.48, "RPBE": 2.47}], "agreement": {"margin": 0.03, "all methods but RPBE": {"on_each_member's_sign": {"agree": 2, "disagree": 0}, "on_each_pair's_order": {"agree": 1, "disagree": 0}}, "all methods": {"on_each_member's_sign": {"agree": 2, "disagree": 0}, "on_each_pair's_order": {"agree": 1, "disagree": 0}}, "rev-vdW-DF2 against r²SCAN+rVV10": {"on_each_member's_sign": {"agree": 2, "disagree": 0}, "on_each_pair's_order": {"agree": 1, "disagree": 0}, "mean_difference": -0.415, "mean_absolute_difference_as_percent_of_the_mean_size": 11.6, "mean_absolute_difference_in_changes_between_members_as_percent_of_their_mean_size": 103.3}, "RPBE against r²SCAN+rVV10": {"on_each_member's_sign": {"agree": 2, "disagree": 0}, "on_each_pair's_order": {"agree": 1, "disagree": 0}, "mean_difference": -1.38, "mean_absolute_difference_as_percent_of_the_mean_size": 38.3, "mean_absolute_difference_in_changes_between_members_as_percent_of_their_mean_size": 70.0}}}, {"quantity": "the energy of the whole removal from this site, in eV", "methods_and_checks": ["A model of a step in thermal atomic layer etching. Materials and reagents are varied systematically, so this pair needn't be a known or workable etch. Each value is the energy of its equation's right side less the left, so a large positive one is a very unfavourable step. What isn't in square brackets is a gas. Each gas is the one written molecule, though some would condense or form dimers, as those of Al and Ga do strongly. Plane-wave PAW DFT, with no zero-point terms. Learned potentials proposed the structures, r²SCAN+rVV10 converged them, and any other method is a single point on those. RPBE has no dispersion term, so can put a state that dispersion binds, as it does a large adsorbed molecule, far too high. This sort of step hasn't been checked against measurements on surfaces."], "members": [{"member": "Cu", "note": "[surface] + CH₃COOH → [flat surface] + Cu(CH₃COO) + 0.5 H₂.", "r²SCAN+rVV10": 2.24, "rev-vdW-DF2": 1.99, "RPBE": 1.71}, {"member": "Ni", "note": "[surface] + CH₃COOH → [flat surface] + Ni(CH₃COO) + 0.5 H₂.", "r²SCAN+rVV10": 2.02, "rev-vdW-DF2": 2.21, "RPBE": 1.86}], "agreement": {"margin": 0.03, "all methods but RPBE": {"on_each_member's_sign": {"agree": 2, "disagree": 0}, "on_each_pair's_order": {"agree": 0, "disagree": 1}}, "all methods": {"on_each_member's_sign": {"agree": 2, "disagree": 0}, "on_each_pair's_order": {"agree": 0, "disagree": 1}}, "rev-vdW-DF2 against r²SCAN+rVV10": {"on_each_member's_sign": {"agree": 2, "disagree": 0}, "on_each_pair's_order": {"agree": 0, "disagree": 1}, "mean_difference": -0.03, "mean_absolute_difference_as_percent_of_the_mean_size": 10.3, "mean_absolute_difference_in_changes_between_members_as_percent_of_their_mean_size": 200.0}, "RPBE against r²SCAN+rVV10": {"on_each_member's_sign": {"agree": 2, "disagree": 0}, "on_each_pair's_order": {"agree": 0, "disagree": 1}, "mean_difference": -0.345, "mean_absolute_difference_as_percent_of_the_mean_size": 16.2, "mean_absolute_difference_in_changes_between_members_as_percent_of_their_mean_size": 168.2}}}, {"quantity": "the energy of the whole removal from the bulk crystal, in eV", "methods_and_checks": ["A model of a step in thermal atomic layer etching. Materials and reagents are varied systematically, so this pair needn't be a known or workable etch. Each value is the energy of its equation's right side less the left, so a large positive one is a very unfavourable step. What isn't in square brackets is a gas. Each gas is the one written molecule, though some would condense or form dimers, as those of Al and Ga do strongly. Plane-wave PAW DFT, with no zero-point terms. Learned potentials proposed the structures, r²SCAN+rVV10 converged them, and any other method is a single point on those. RPBE has no dispersion term, so can put a state that dispersion binds, as it does a large adsorbed molecule, far too high. This sort of step hasn't been checked against measurements on surfaces."], "members": [{"member": "Cu", "note": "[Cu's share of the crystal] + CH₃COOH → Cu(CH₃COO) + 0.5 H₂.", "r²SCAN+rVV10": 3.2, "rev-vdW-DF2": 2.81, "RPBE": 2.42}, {"member": "Ni", "note": "[Ni's share of the crystal] + CH₃COOH → Ni(CH₃COO) + 0.5 H₂.", "r²SCAN+rVV10": 3.32, "rev-vdW-DF2": 3.35, "RPBE": 2.86}], "agreement": {"margin": 0.03, "all methods but RPBE": {"on_each_member's_sign": {"agree": 2, "disagree": 0}, "on_each_pair's_order": {"agree": 1, "disagree": 0}}, "all methods": {"on_each_member's_sign": {"agree": 2, "disagree": 0}, "on_each_pair's_order": {"agree": 1, "disagree": 0}}, "rev-vdW-DF2 against r²SCAN+rVV10": {"on_each_member's_sign": {"agree": 2, "disagree": 0}, "on_each_pair's_order": {"agree": 1, "disagree": 0}, "mean_difference": -0.18, "mean_absolute_difference_as_percent_of_the_mean_size": 6.4, "mean_absolute_difference_in_changes_between_members_as_percent_of_their_mean_size": 350.0}, "RPBE against r²SCAN+rVV10": {"on_each_member's_sign": {"agree": 2, "disagree": 0}, "on_each_pair's_order": {"agree": 1, "disagree": 0}, "mean_difference": -0.62, "mean_absolute_difference_as_percent_of_the_mean_size": 19.0, "mean_absolute_difference_in_changes_between_members_as_percent_of_their_mean_size": 266.7}}}]}